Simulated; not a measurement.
{"reaction": "Ir(acac)(CO)2 + HBr → IrBr(CO)2 + Hacac", "what": "Protolysis in the gas: the Br of HBr takes the place of acac on Ir, and that leaves with its H.", "abbreviations": {"Hacac": "acetylacetone (enol), C5H8O2", "acac": "acetylacetonate, C5H7O2"}, "about": "One reaction of two uncharged molecules in the gas. The first is a precursor for atomic layer or chemical vapour deposition, a fragment of one or the product of its earlier exchanges, and the other a co-reactant, etchant, by-product or radical that it may meet. Such reactions run where doses overlap, and are only analogues of those on a surface. The reaction was listed by rule, so the same pair may react faster in another way, and its molecules may never have been made. Each is taken as a monomer, though some, such as BH3 and many of Al's, dimerise. Formulas show which atoms are joined, and no multiple bonds.", "method": {"program": "PySCF 2.15.1, in Gaussian basis sets with density fitting. Elements beyond Kr have scalar-relativistic core potentials, and lighter ones no relativity.", "search": "The learned potential OrbMol-v2 searched each molecule's shapes, conformers and spins. It sought the path from random guesses with the bonds half made, and by drawing the free molecules together, and followed each saddle down on both sides. Isomers of one complex are taken to interconvert freely.", "structures": "The lowest few forms of each molecule and the lowest path's saddles were relaxed in ωB97X-D3(BJ), in def2-TZVP with def2-SVP on C and H. So were that path's intermediates, and the reactants' complex and the deepest one where the potential binds them by over 34 kJ/mol, in one whole spin. That functional also gave the harmonic vibrations (by finite differences), the dipoles, the Mayer bond orders and the Hirshfeld charges, whose free atoms are spherical, spin-restricted Hartree–Fock ones.", "energies": "Single points on those structures in def2-TZVPD, with no counterpoise correction. ωB97M-V is the main method, and each molecule has the spin that is lowest in it. Open shells are unrestricted, and so is a singlet saddle, pair's complex or molecule with a partly filled d shell, where ωB97X-D3(BJ) finds that lower. Those states were tested for stability only in that functional, from which the others start. The d⁰ molecules of Cr, Ru and Os were tested too, unless a doubt says otherwise, but are taken as open shells only where all four functionals prefer that by 8 kJ/mol or more, since exact exchange favours it. Other singlet molecules are restricted and untested. r²SCAN has no exact exchange, and usually puts barriers too low. Spin–orbit coupling is left out, but for the levels of free O, OH and halogen atoms, which are from separate first-order PBE0 runs in our DFT code.", "thermal_terms": "Ideal gases at 1 bar, of rigid rotors with unscaled harmonic vibrations, each in one conformer. The entropy of modes under about 100 cm⁻¹ is damped by Grimme's formula. All the methods share these terms.", "rates": "Transition-state theory from the free reactants over each saddle, with Eckart's tunnelling. That is in series with their meeting, as hard spheres 5 Å across, and with the products' parting, by detailed balance with such a meeting (or for a single product, with its falling apart at kT/h). They're forward rates, in the limit of high pressure, with any complex in a steady state. An error of 10 kJ/mol changes one eightfold at 300 °C. The shared entropies' error can be tenfold too, and isn't in the spread."}, "known_errors": ["Against measurements on small molecules, ωB97M-V missed three of our five marks. Its reaction enthalpies are off by 7 kJ/mol on average (8%) in 27 cases with no transition metal, which passed, and by 20 (24%) in 14 with one, which missed. Its 16 rates of abstraction are off threefold on average, which passed. Its 12 other rates are off twentyfold, and their changes between like cases by 106%, which missed. The worst are its only two of transition metals: Ti(NMe2)4 with NH3 is ten million times too slow, for no known reason, and Fe(CO)4 with H2, which changes spin, 20,000 times too fast. Its 20 activation energies are off by 7 kJ/mol (42%), which missed. In that order CCSD(T), which lacks that Ti case, is off by 6%, 16%, elevenfold, eightfold and 21%. Four more cases have no calculated rate. Nearly all the rates are of silanes and germanes, and none is of Mo, W, Ru, Rh or Ir, nor of an exchange between centres, a silylation, an addition to an oxo or a transfer of O.", "In 47 random cases with a rate, most of them small, a separate search from other random starts gave one over ten times higher in 1 (2%), by 300,000 times, and over ten times lower in 2.", "DFT refines only the potential's lowest saddle for a stage, unless that fails. "], "molecules": {"Ir(acac)(CO)2": {"spin": "singlet", "reacting_bonds": ["Ir–O 2.04 Å, order 0.47; summed over that group's 2 donor atoms, 0.94"], "charges_e": ["Ir +0.09"], "dipole_D": 4.24, "symmetry_number": 2}, "HBr": {"spin": "singlet", "reacting_bonds": ["H–Br 1.42 Å, order 0.99"], "dipole_D": 0.95, "symmetry_number": 1}, "IrBr(CO)2": {"spin": "singlet", "reacting_bonds": ["Ir–Br 2.36 Å, order 0.99"], "charges_e": ["Ir +0.09"], "dipole_D": 1.43, "symmetry_number": 2}, "Hacac": {"spin": "singlet", "reacting_bonds": ["H–O 1.01 Å, order 0.86"], "dipole_D": 3.23, "symmetry_number": 1}}, "reaction_enthalpy_at_298_K_kJ_mol": {"ωB97M-V": 72.7, "PW6B95-D3(BJ)": 66.0, "PBE0-D3(BJ)": 60.8, "r²SCAN-D4": 68.8, "range": "11.9 kJ/mol, 18% of their mean size", "signs": "agree"}, "of_which_zero_point_kJ_mol": 9.3, "reaction_entropy_at_298_K_J_mol_K": 57.8, "ωB97M-V_reaction_free_energy_at_1_bar_kJ_mol": {"100 °C": 50.9, "200 °C": 45.0, "300 °C": 39.3, "400 °C": 33.7}, "paths": [{"whole_spin": "singlet", "tries": 152, "path": "The lowest found. A lower one may exist.", "stages": [{"saddle_between": "the reactants' complex and the products' complex, by descents in DFT", "imaginary_mode_cm-1": "135i", "enthalpy_over_the_free_reactants_at_298_K_kJ_mol": {"ωB97M-V": 55.7, "PW6B95-D3(BJ)": 61.3, "PBE0-D3(BJ)": 52.5, "r²SCAN-D4": 52.6, "range": "8.8 kJ/mol, 16% of their mean size", "signs": "agree"}, "of_which_zero_point_kJ_mol": 3.1, "entropy_at_298_K_J_mol_K": -146.3, "parting": ["Ir–O 2.08 Å, order 0.37; summed over that group's 2 donor atoms, 0.64", "H–Br 1.79 Å, order 0.44"], "forming": ["Ir–Br 2.93 Å, order 0.30", "H–O 1.11 Å, order 0.55"], "charge_on_the_first_reactants_atoms_e": 0.26, "structure_Å": "Ir 0.00 0.00 0.00; C 3.01 3.14 0.92; H 3.52 2.41 1.57; H 3.75 3.68 0.31; H 2.48 3.85 1.58; C 2.01 2.42 0.08; O 1.09 1.75 0.82; C 2.00 2.47 -1.28; H 2.74 3.12 -1.75; C 1.09 1.78 -2.18; C 1.04 2.26 -3.60; H 2.05 2.46 -3.99; H 0.52 1.53 -4.23; H 0.49 3.21 -3.62; O 0.37 0.82 -1.88; C -0.47 -1.60 -0.74; O -0.76 -2.60 -1.22; C -0.20 -0.73 1.68; O -0.30 -1.16 2.74; Br -1.62 2.42 0.30; H 0.10 2.28 0.77"}], "lowest_complexes_found": [{"what": "the products' complex", "enthalpy_over_the_free_reactants_at_298_K_kJ_mol": {"ωB97M-V": -58.7, "PW6B95-D3(BJ)": -56.7, "PBE0-D3(BJ)": -62.9, "r²SCAN-D4": -56.2, "range": "6.7 kJ/mol, 11% of their mean size", "signs": "agree"}, "entropy_at_298_K_J_mol_K": -128.6, "parting": ["Ir–O 2.12 Å, order 0.29", "H–Br 4.08 Å, order 0.00"], "forming": ["Ir–Br 2.46 Å, order 0.72", "H–O 0.99 Å, order 0.91"], "charge_on_the_first_reactants_atoms_e": 0.14}]}], "rates": {"°C": [100, 200, 300, 400], "log10_rate_constant_cm3_per_molecule_and_s": {"ωB97M-V": [-21.9, -20.1, -19.0, -18.1], "PW6B95-D3(BJ)": [-22.7, -20.8, -19.5, -18.6], "PBE0-D3(BJ)": [-21.5, -19.8, -18.7, -17.9], "r²SCAN-D4": [-21.5, -19.8, -18.7, -17.9], "range": [1.2, 1.0, 0.8, 0.7]}, "ωB97M-V_log10_chance_per_collision": [-12.3, -10.6, -9.5, -8.7], "ωB97M-V_limited_at_300_°C_by": "a saddle", "ωB97M-V_tunnelling_factor_at_the_highest_saddle": [1.0, 1.0, 1.0, 1.0]}, "run_times": ["search over shapes, conformers and spins, with the learned potential OrbMol-v2, 4 runs (2 to 19 atoms): 14 to 107 s each on 4 vCPUs (AMD EPYC).", "ωB97X-D3(BJ) relaxations and vibrations, and single points in four functionals, in PySCF, 2 runs (6 to 19 atoms): 1,615 to 2,629 s each on 16 vCPUs (AMD EPYC).", "ωB97X-D3(BJ) relaxations and vibrations, and single points in four functionals, in PySCF (2 atoms): 10 s on 4 vCPUs (AMD EPYC).", "ωB97X-D3(BJ) relaxations and vibrations, and single points in four functionals, in PySCF (15 atoms): 399 s on 8 vCPUs (AMD EPYC).", "search for a reaction's path, with the learned potential OrbMol-v2, 2 runs (21 atoms): 735 to 818 s each on 16 vCPUs (AMD EPYC).", "ωB97X-D3(BJ) saddle search and vibrations, and single points in four functionals, in PySCF (21 atoms): 7,352 s on 16 vCPUs (AMD EPYC).", "ωB97X-D3(BJ) relaxation of a complex, its vibrations, and single points in four functionals, in PySCF (21 atoms): 2,664 s on 16 vCPUs (AMD EPYC)."]}